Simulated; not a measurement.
{"series": "On the (111) face of a bixbyite oxide, WF₆ converts the oxide: a metal atom leaves with F ligands, and the rest of the reagent stays", "what_changes": "the compound", "about": "These values are gathered from the members' own records, and the series may have further members that aren't given here. A pair of members is compared in the methods that have both. The methods disagree on it if two put it in opposite orders, each by more than any stated margin, and it's otherwise too close to tell if one is within that margin. Signs are counted likewise. A percentage is null where the mean size is within the margin. Agreement between methods doesn't show that they're right.", "quantities": [{"quantity": "the energy of the conversion, in eV", "methods_and_checks": ["A model of a step in thermal atomic layer etching. Materials and reagents are varied systematically, so this pair needn't be a known or workable etch. Each value is the energy of its equation's right side less the left, so a large positive one is a very unfavourable step. What isn't in square brackets is a gas. Each gas is the one written molecule, though some would condense or form dimers, as those of Al and Ga do strongly. A conversion counts from the free reagent and the bare surface, so it includes the binding of all that stays. The merely adsorbed reagent may lie far lower, so a negative value doesn't show that the oxide is etched. Plane-wave PAW DFT, with no zero-point terms. Learned potentials proposed the structures, r²SCAN+rVV10 converged them, and any other method is a single point on those. RPBE has no dispersion term, so can put a state that dispersion binds, as it does a large adsorbed molecule, far too high. This sort of step hasn't been checked against measurements on surfaces. With two or more ligands on the atom, one search alone can miss a far lower form. "], "members": [{"member": "In₂O₃", "note": "[surface] + WF₆ → [converted surface, 3 F] + InF₃. HSE06-D3(BJ) is less sure here.", "r²SCAN+rVV10": -0.32, "HSE06-D3(BJ)": -0.52, "rev-vdW-DF2": -0.24, "RPBE": -0.33, "ωB97M-V": -0.72}, {"member": "Y₂O₃", "note": "[surface] + WF₆ → [converted surface, 3 F] + YF₃.", "r²SCAN+rVV10": -4.83, "HSE06-D3(BJ)": -4.9, "rev-vdW-DF2": -4.69, "RPBE": -4.77, "ωB97M-V": -5.17}], "agreement": {"margin": 0.03, "all methods but RPBE": {"on_each_member's_sign": {"agree": 2, "disagree": 0}, "on_each_pair's_order": {"agree": 1, "disagree": 0}}, "all methods": {"on_each_member's_sign": {"agree": 2, "disagree": 0}, "on_each_pair's_order": {"agree": 1, "disagree": 0}}, "HSE06-D3(BJ) against r²SCAN+rVV10": {"on_each_member's_sign": {"agree": 2, "disagree": 0}, "on_each_pair's_order": {"agree": 1, "disagree": 0}, "mean_difference": -0.135, "mean_absolute_difference_as_percent_of_the_mean_size": 5.2, "mean_absolute_difference_in_changes_between_members_as_percent_of_their_mean_size": 2.9}, "rev-vdW-DF2 against r²SCAN+rVV10": {"on_each_member's_sign": {"agree": 2, "disagree": 0}, "on_each_pair's_order": {"agree": 1, "disagree": 0}, "mean_difference": 0.11, "mean_absolute_difference_as_percent_of_the_mean_size": 4.3, "mean_absolute_difference_in_changes_between_members_as_percent_of_their_mean_size": 1.3}, "ωB97M-V against r²SCAN+rVV10": {"on_each_member's_sign": {"agree": 2, "disagree": 0}, "on_each_pair's_order": {"agree": 1, "disagree": 0}, "mean_difference": -0.37, "mean_absolute_difference_as_percent_of_the_mean_size": 14.4, "mean_absolute_difference_in_changes_between_members_as_percent_of_their_mean_size": 1.3}, "RPBE against r²SCAN+rVV10": {"on_each_member's_sign": {"agree": 2, "disagree": 0}, "on_each_pair's_order": {"agree": 1, "disagree": 0}, "mean_difference": 0.025, "mean_absolute_difference_as_percent_of_the_mean_size": 1.4, "mean_absolute_difference_in_changes_between_members_as_percent_of_their_mean_size": 1.6}}}]}